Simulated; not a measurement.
{"series": "Adsorption of RuCp2 on AlN(10-10)", "what_changes": "how the surface is ended", "about": "These values are gathered from the members' own records, and the series may have further members that aren't given here. A pair of members is compared in the methods that have both. The methods disagree on it if two put it in opposite orders, each by more than any stated margin, and it's otherwise too close to tell if one is within that margin. Signs are counted likewise. A percentage is null where the mean size is within the margin. Agreement between methods doesn't show that they're right.", "quantities": [{"quantity": "adsorption energy, in eV", "methods_and_checks": ["Plane-wave PAW DFT, with one adsorbate in a periodic slab's cell. A learned potential proposed the poses, r²SCAN+rVV10 relaxed the best, and the other functionals took its lowest structure, which they relaxed again on metals and left as it was elsewhere, so another form may be lower in them. Each value is for the lowest structure found in which the adsorbate stays whole, counted from the clean slab and the free adsorbate, and is negative for binding. A member that reacted in every start, or in effect in its lowest structure, is missing. Reactions weren't searched for and no barrier was calculated, so a member with no remark on a lower product may be only metastable too. Members can also differ in their cell, as each one's coverage shows, and unlike surfaces in their slab's thickness and in how fully they're ended."], "members": [{"member": "AlN(10-10), with one F on each top Al and one H on each top N", "note": "1.1 per nm²; no bond to the surface; its class is unchecked against measurements", "r²SCAN+rVV10": -0.57, "rev-vdW-DF2": -0.45, "RPBE-D3": -0.47, "HSE06-D3": -0.61, "ωB97M-V": -0.59}, {"member": "AlN(10-10), with one NH₂ on each top Al and one H on each top N", "note": "1.1 per nm²; no bond to the surface; its class is unchecked against measurements", "r²SCAN+rVV10": -0.61, "rev-vdW-DF2": -0.48, "RPBE-D3": -0.6, "HSE06-D3": -0.64, "ωB97M-V": -0.67}, {"member": "AlN(10-10), with one OH on each top Al and one H on each top N", "note": "1.1 per nm²; no bond to the surface; counted from a metastable form of the clean slab; its class is unchecked against measurements", "r²SCAN+rVV10": -0.6, "rev-vdW-DF2": -0.46, "RPBE-D3": -0.54, "HSE06-D3": -0.62, "ωB97M-V": -0.65}], "agreement": {"margin": 0.05, "all methods": {"on_each_member's_sign": {"agree": 3, "disagree": 0}, "on_each_pair's_order": {"agree": 0, "disagree": 0, "too_close_to_tell": 3}}, "rev-vdW-DF2 against r²SCAN+rVV10": {"on_each_member's_sign": {"agree": 3, "disagree": 0}, "on_each_pair's_order": {"agree": 0, "disagree": 0, "too_close_to_tell": 3}, "mean_difference": 0.13, "mean_absolute_difference_as_percent_of_the_mean_size": 21.9, "mean_absolute_difference_in_changes_between_members_as_percent_of_their_mean_size": null}, "RPBE-D3 against r²SCAN+rVV10": {"on_each_member's_sign": {"agree": 3, "disagree": 0}, "on_each_pair's_order": {"agree": 0, "disagree": 0, "too_close_to_tell": 3}, "mean_difference": 0.0567, "mean_absolute_difference_as_percent_of_the_mean_size": 9.6, "mean_absolute_difference_in_changes_between_members_as_percent_of_their_mean_size": null}, "HSE06-D3 against r²SCAN+rVV10": {"on_each_member's_sign": {"agree": 3, "disagree": 0}, "on_each_pair's_order": {"agree": 0, "disagree": 0, "too_close_to_tell": 3}, "mean_difference": -0.03, "mean_absolute_difference_as_percent_of_the_mean_size": 5.1, "mean_absolute_difference_in_changes_between_members_as_percent_of_their_mean_size": null}, "ωB97M-V against r²SCAN+rVV10": {"on_each_member's_sign": {"agree": 3, "disagree": 0}, "on_each_pair's_order": {"agree": 0, "disagree": 0, "too_close_to_tell": 3}, "mean_difference": -0.0433, "mean_absolute_difference_as_percent_of_the_mean_size": 7.3, "mean_absolute_difference_in_changes_between_members_as_percent_of_their_mean_size": null}}}]}